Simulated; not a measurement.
{"film": "amorphous In–Zn oxide (In:Zn = 1:2)", "defect": "one added Cl", "series": "Added Cl atoms in amorphous In–Zn oxide (In:Zn = 1:2), from site to site", "method": "Plane-wave PAW DFT in our DFT code, at the one k-point (¼, ¼, ¼) and at the film's own fixed lattice. r²SCAN found the structures, with the middle of a smooth cutoff at 330 eV in the searches and then at 540 eV. HSE06, DD-PBE0 and HISS are single points at those structures, at 510 eV. DD-PBE0 has 1/ε∞ = 0.249 of exact exchange, by the film's calculated ε∞, and HISS is a double range-separated hybrid. An even number of electrons was relaxed without spin, and then tested for a lower magnetic state in r²SCAN, but not in the hybrids. \"HSE06, relaxed\" is no single point, but has each structure converged again in HSE06. At each charge DFT relaxed starting structures about the site. Where a first round of those gave a form of the wanted sort, with an even number of electrons, a learned potential proposed more. The lowest form of that sort was taken, which needn't be the lowest in the cell. Where hops were searched, it then settled, step by step, into any lower minimum that it reaches with its charge kept, either over less than 0.2 eV or, if that minimum is no hop away, by a way no higher than its lowest hop. The film wasn't annealed about it. Only the ion Cl⁻ was searched, between the film's atoms or in the place of an O that it pushes out. The first starts lay within about 3.5 Å of the chosen O, and were followed wherever they relaxed to. A hop moves the defect by over 1.5 Å, or changes which anions are bonded to each other. It keeps its charge all the way, and in r²SCAN has a barrier back of at least 0.15 eV. Ways on which the charge leaves for a band weren't aimed at, and don't count. A move of under 2.5 Å counts only if the ion both loses a metal and gains one. Changing places with an O was hardly searched. A hop may only cross the void that it's in, and leaving that can take several times as much, so the lowest doesn't show how mobile it is. A hop's barrier is r²SCAN's highest saddle over the start, with no zero-point energy or correction for images. Where it has several, those within 0.1 eV of that one were tested too, and some lower ones, as where its prefactor is large. Its rate adds the waiting time over any of them that lengthens the wait by a quarter or more in some method. An untested one may still be the slowest. A rate is along that one way, and counts no time in any minimum but the start. A hop's end may fall further. A single hop may be undone, so these aren't the activation energies of diffusion. Climbing-image nudged elastic bands (NEBs) ran towards the likeliest neighbouring minima. A saddle was sought at each hump, and any that converged was relaxed down both sides, until saddles, or NEBs with no hump, joined the two ends, or a few rounds had run. The lowest hops found are given, with each sort of end in turn. Rates are from harmonic transition-state theory with quantum modes and no thermal expansion, times Skodje and Truhlar's tunnelling factor for a parabolic barrier. A prefactor is one saddle's rate divided by exp(−barrier/kT), so it includes the zero-point energy, which the barrier leaves out. Every method's rate has r²SCAN's prefactor, in which any other mode within 15 cm⁻¹ of zero counts as 15. The modes are the whole cell's, at the lower cutoff. Structures and charges are r²SCAN's. A way that was still unjoined after a few rounds of NEBs was dropped, unless those put it under every joined hop, in which case more were run. In, Ga and Zn count as bonded to O, F or N within 2.65, 2.35 and 2.5 Å, and to Cl within 0.35 more. Two anions are bonded within 2.1 Å, or 2.3 with Cl. A metal's count of O leaves out an added O₂. Its bond to O is broken or made if it passes that length by 0.15 Å on both sides.", "film's_making": "The film is modelled by 7 cubic, periodic and stoichiometric cells of 156 atoms, with no surface and no hydrogen of their own. A learned potential cooled each from a melt, at 10 K/ps from 1,900 to 700 K, at no pressure. 1 more of this film's cells was dropped for beginning to crystallise. r²SCAN relaxed the cells to zero pressure, though a cube keeps a shear stress of about 1 GPa, and aged them: it put a vacancy (neutral, and +2) or a proton at each O, or a hydride beside each metal atom, relaxed, undid that and relaxed again, and kept any form that was over 0.04 eV lower with no O–O or metal–metal bond. A wider search can still find lower ones. A sputtered or ALD film isn't made so, and its structure may differ.", "known_errors": "At 14 sites of seven such defects in two compositions, r²SCAN's search was repeated with about twice the starts and paths. Two, of F and Cl in an O's place, found lower starts and hadn't ended. Of the others' 14 lowest barriers, eight stayed within 0.05 eV, and six fell, by 3 to 23%, so a lower hop is often missed. Converged again in cells four times as large, in r²SCAN at the lower cutoff, 13 barriers moved by 0.06 eV (root mean square; 4% of their mean), and one of them by about 20%. Another, which moves 26 atoms, didn't converge there. At the same structures, 94 r²SCAN barriers, none of them O₂'s, differed in VASP by 0.05 eV (root mean square; 4% of their mean), and the oxide ion's by 9%. Against the RPA at the same structures, 131 barriers of F, Cl, N₂ and the oxide ion differed by 8% in r²SCAN, 4% in HSE06, 5% in DD-PBE0 and 14% in HISS (root mean squares, over their mean of 1.3 eV). These defects' prefactors weren't tested, and nor was the harmonic approximation.", "lab_check": "We know of no measured barrier or rate that is surely this defect's, so these values are unchecked.", "cell": {"atoms": "In24 Zn48 O84", "side_Å": 12.61, "film's_density_g/cm³": 6.17}, "site": "cell 6, site 146, an O that was chosen at random, apart from its cell's others", "charges": [{"charge": "−1", "start": {"it_is": "a chloride ion", "its_anions": [{"atom": "Cl", "its_metals_(and_how_many_O_each_has)": "In at 2.64 Å (5 O), Zn at 2.82 Å (4 O), In at 2.89 Å (5 O)", "Bader_charge_e": -0.71}]}, "search": "21 relaxations at neighbouring places, 24 NEBs and 17 saddles, some of which may be the same", "hops": [{"hop": "Cl moves to another place", "its_move_Å": 3.93, "its_metals": {"kept": "none", "lost": "In2Zn", "gained": "Zn2"}, "saddles_on_the_way": 2, "film's_change": {"furthest_move": "Cl by 3.93 Å", "move_over_0.5_Å": "1 Cl, 2 O and 1 Zn", "bonds_broken": "2 Zn–O", "bonds_made": "2 Zn–O"}, "saddle": {"its_unstable_mode_moves_most": "Cl", "its_anions": [{"atom": "Cl", "its_metals_(and_how_many_O_each_has)": "Zn at 2.22 Å (3 O), Zn at 2.36 Å (3 O), Zn at 2.74 Å (4 O)", "Bader_charge_e": -0.64}], "atoms_within_3.5_Å_of_the_moving_Cl_xyz": "Cl 0.00 0.00 0.00; Zn 0.10 -0.47 -2.16; Zn 1.74 -1.57 0.34; O 0.83 -0.18 2.54; Zn 0.15 1.62 2.20; O -0.31 2.85 0.61; O -0.16 1.46 -2.67; O 0.54 -3.00 0.08; Zn -2.75 -0.71 -1.10; O -1.43 -1.58 -2.20; Zn -2.22 2.06 0.77; O -3.37 0.60 0.23", "imaginary_wavenumber_cm⁻¹": 61}, "end": {"it_is": "a chloride ion", "its_anions": [{"atom": "Cl", "its_metals_(and_how_many_O_each_has)": "Zn at 2.22 Å (3 O), Zn at 2.30 Å (3 O)", "Bader_charge_e": -0.64}]}, "end_over_the_start_eV": {"r²SCAN": 0.39, "HSE06": 0.37, "DD-PBE0": 0.36, "HISS": 0.28}, "barrier_eV": {"r²SCAN": 0.71, "HSE06": 0.66, "DD-PBE0": 0.66, "HISS": 0.59, "HSE06, relaxed": 0.66}, "barrier's_range_across_methods": {"eV": 0.11, "percent_of_their_mean": 17}, "zero-point_change_eV": 0.04, "rates": {"100 °C": {"prefactor_THz": 0.62, "log10_of_the_rate_per_second": {"r²SCAN": 2.3, "HSE06": 2.8, "DD-PBE0": 2.8, "HISS": 3.8, "HSE06, relaxed": 2.8}, "range_in_decades": 1.5}, "250 °C": {"prefactor_THz": 0.79, "log10_of_the_rate_per_second": {"r²SCAN": 5.1, "HSE06": 5.5, "DD-PBE0": 5.5, "HISS": 6.2, "HSE06, relaxed": 5.5}, "range_in_decades": 1.1}, "400 °C": {"prefactor_THz": 0.87, "log10_of_the_rate_per_second": {"r²SCAN": 6.6, "HSE06": 7.0, "DD-PBE0": 7.0, "HISS": 7.5, "HSE06, relaxed": 7.0}, "range_in_decades": 0.9}}, "notes": ["At the end, relaxing in HSE06 led to another structure, with a move of 0.7 Å, so that has no value."]}, {"hop": "Cl moves to another place", "its_move_Å": 3.19, "its_metals": {"kept": "InZn", "lost": "In", "gained": "Zn"}, "saddles_on_the_way": 1, "film's_change": {"furthest_move": "Cl by 3.19 Å", "move_over_0.5_Å": "1 Cl, 2 O, 2 Zn and 1 In", "bonds_broken": "2 Zn–O", "bonds_made": "3 Zn–O"}, "saddle": {"its_unstable_mode_moves_most": "O", "its_anions": [{"atom": "Cl", "its_metals_(and_how_many_O_each_has)": "Zn at 2.45 Å (3 O), In at 2.55 Å (5 O), Zn at 2.65 Å (4 O)", "Bader_charge_e": -0.68}], "moving_O's_metals": "Zn at 1.86 Å (4 O), In at 2.08 Å (5 O), Zn at 2.36 Å (5 O)", "atoms_within_3.5_Å_of_the_moving_O_xyz": "O 0.00 0.00 0.00; Zn -0.27 -0.89 1.61; In 0.91 1.83 -0.36; Zn -1.67 -1.51 -0.69; Zn 0.05 0.15 -2.65; O -0.31 -2.57 0.59; O 1.93 0.60 -1.87; O -0.59 2.08 -1.94; In 2.39 -1.35 -1.31; O -1.94 -0.42 -2.34; O -2.16 -0.29 2.25; O 0.67 -1.82 -2.67", "imaginary_wavenumber_cm⁻¹": 60}, "end": {"it_is": "a chloride ion", "its_anions": [{"atom": "Cl", "its_metals_(and_how_many_O_each_has)": "Zn at 2.31 Å (3 O), Zn at 2.55 Å (4 O), In at 2.61 Å (5 O)", "Bader_charge_e": -0.67}]}, "end_over_the_start_eV": {"r²SCAN": 0.6, "HSE06": 0.63, "DD-PBE0": 0.63, "HISS": 0.63}, "barrier_eV": {"r²SCAN": 1.16, "HSE06": 1.21, "DD-PBE0": 1.22, "HISS": 1.29, "HSE06, relaxed": 1.22}, "barrier's_range_across_methods": {"eV": 0.13, "percent_of_their_mean": 10}, "zero-point_change_eV": -0.01, "rates": {"100 °C": {"prefactor_THz": 3.7, "log10_of_the_rate_per_second": {"r²SCAN": -3.2, "HSE06": -3.8, "DD-PBE0": -3.9, "HISS": -4.9, "HSE06, relaxed": -3.9}, "range_in_decades": 1.7}, "250 °C": {"prefactor_THz": 3.7, "log10_of_the_rate_per_second": {"r²SCAN": 1.3, "HSE06": 0.9, "DD-PBE0": 0.8, "HISS": 0.1, "HSE06, relaxed": 0.8}, "range_in_decades": 1.2}, "400 °C": {"prefactor_THz": 3.7, "log10_of_the_rate_per_second": {"r²SCAN": 3.8, "HSE06": 3.5, "DD-PBE0": 3.4, "HISS": 2.9, "HSE06, relaxed": 3.5}, "range_in_decades": 0.9}}, "notes": ["At the end, relaxing in HSE06 led to another structure, with a move of 0.6 Å, so that has no value."]}], "barriers_of_the_other_hops_that_were_found,_in_r²SCAN_at_the_lower_cutoff_eV": [1.84, 1.95, 2.69, 3.1], "notes": ["r²SCAN's search also met a minimum 0.77 eV under the start, with the defect 7.2 Å away and 5 of the atoms moved by over 0.5 Å."]}], "note_on_the_runs": "A run of rough relaxations has up to four, with the time of all and the steps of the longest.", "run_times": ["rough r²SCAN relaxations of a search, in our DFT code, 6 runs (157 atoms): 242 to 668 s each on 4 vCPUs (AMD EPYC, Intel Xeon).", "rough r²SCAN bands, with their saddles and descents, in our DFT code, 24 runs (157 atoms): 366 to 3,037 s each on 4 vCPUs (AMD EPYC, AMD EPYC 9755, Intel Xeon).", "r²SCAN saddle search and single point, in our DFT code, 2 runs (157 atoms): 270 to 324 s each on 8 vCPUs (AMD EPYC 9755, Intel Xeon 6975P-C).", "single points in HSE06, DD-PBE0, HISS, with the search for lower states, in our DFT code, 4 runs (157 atoms): 37 to 47 s each on one H100.", "HSE06 saddle search and single point, in our DFT code, 2 runs (157 atoms): 32 to 33 s each on one H100.", "r²SCAN relaxation and single point, in our DFT code, 2 runs (157 atoms): 278 to 279 s each on 8 vCPUs (AMD EPYC 9755).", "HSE06 relaxation and single point, in our DFT code, 2 runs (157 atoms): 25 to 29 s each on one H100.", "the whole cell's rough r²SCAN force constants, by finite differences, in our DFT code, 3 runs (157 atoms): 154 to 163 s each on one H100."]}